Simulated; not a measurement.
{"formula": "Zr2V3Pt", "space_group": "P6_3/mmc", "property": "plasma frequency and Fermi velocity", "method": {"name": "r²SCAN", "program": "The DFT code and BoltzTraP2 26.3.1", "known_error": "In our tests on 28 metals, its plasma frequencies missed the measured ones by 13% in the median and were mostly too high, most of all in the magnets Fe and FeSn, at 1.7 and 2.6 times the measured."}, "notes": ["BoltzTraP2 interpolated the bands from 630 irreducible k-points. The sums over the Fermi surface are at 300 K, without spin–orbit coupling, averaged over magnetic domains. The plasma frequency is Drude's, unscreened. All electrons are taken to have one mean free path λ, which isn't calculated. Correlations that make electrons heavier are left out.", "These are the figures of the magnetic order that is given, and can change much with that order."], "caution": "The crystal's structure or ground state is in some doubt; see the notes after the results.", "values": {"plasma_frequency_eV": 2.49, "rms_fermi_velocity_1e5_m_per_s": 2.36, "resistivity_times_mean_free_path_1e-16_ohm_m2": 20.1, "lowest_plasma_frequency_eV": 2.24, "highest_plasma_frequency_eV": 2.93, "resistivity_times_mean_free_path_along_best_axis_1e-16_ohm_m2": 14.7, "resistivity_times_mean_free_path_along_worst_axis_1e-16_ohm_m2": 24.6}, "structure": {"cell": {"a": 5.134, "c": 8.753}, "sites": [["Zr", "4f", "1/3", "2/3", 0.0596], ["V", "6h", 0.8274, 0.6548, 0.25], ["Pt", "2a", 0, 0, 0]], "relaxed_in": "r²SCAN", "starting_structure": "a guess, made by putting other elements into another crystal's structure, and relaxing or resizing it with learned potentials"}, "ground_state": {"method": "r²SCAN", "program": "dft", "energy_above_hull_meV_per_atom": 0, "magnetic_order": "antiferromagnetic"}, "notes_on_the_results": {"notes": ["The plasma frequency is 2.24 eV in the ab plane and 2.93 along c, with a root mean square of 2.49. On their own k-mesh, these sums have 0.71 states per eV and atom at the Fermi level.", "The resistivity times λ is 24.6 × 10⁻¹⁶ Ω m² in the ab plane and 14.7 along c, with a harmonic mean of 20.1.", "The remaining notes are on the crystal's structure and ground state.", "DFT often gives a metal weak moments that the real one lacks, so this one's may not be real."]}, "run_times": {"this_property": ["r²SCAN single point with band energies, 11 runs (24 atoms, 300 k-points, spin-polarised): from 81 s (bands at 48 k-points) to 2.6 min (bands at 160 k-points) on 16 vCPUs (AMD EPYC), summing to 25 min.", "BoltzTraP2, band interpolation and Boltzmann transport, 4 runs (24 atoms): from 6 s (36 bands, 48 irreducible k-points) to 9 s (40 bands, 630 irreducible k-points) on 4 vCPUs (AMD EPYC), summing to 28 s.", "Together these used 6.7 vCPU-hours."]}}